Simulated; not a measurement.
{"title": "Diffusion of Ge through Ti₂AlN, as an interstitial", "series": ["Ge in conducting nitrides, between the sites", "Guests in Ti₂AlN, between the sites"], "method": "Plane-wave PAW DFT in our DFT code, in a neutral periodic cell of the ideal crystal, of fixed size, at 0 K, with no zero-point energy or spin–orbit coupling. The learned potential PET-OMat-S 1.0 proposed starting structures, and gives none of the values. r²SCAN relaxed them with quicker settings: a 2×2×2 k-mesh, a smearing of 0.2 eV, coarser grids, larger cores for a host's late metals, and plane waves that fade out around 390 eV. r²SCAN's energies are single points at those structures, on a 6×6×5 mesh (interpolated from a coarser one) with that cutoff at 510 eV and a search for lower electronic and magnetic states, and are extrapolated from a smearing of 0.1 eV to none. PBEsol, RPBE and optB86b-vdW gave single points on the coarse mesh, with spin only where r²SCAN has moments and with those structures stretched to each one's own lattice, and take r²SCAN's correction for the mesh.", "search": "The potential found 29 forms and tried 82 paths between them. r²SCAN then made 21 relaxations, screened the saddles that could matter by single points, and made 14 climbing-image elastic bands, from bent starts. No saddle's vibrations were calculated. The search lets the guest push out a host atom that stays near, but adds no other defect to the ideal crystal. This is diffusion through the perfect lattice, while in a real film grain boundaries are often much faster.", "definitions": "The migration barrier is the highest saddle of the lowest path found on which the guest can travel without end, over the defect's lowest form. The highest saddle over the guest's own element is the solution energy plus the barrier. The guest comes from diamond-cubic Ge. A relaxation volume is by how much the defect would swell the crystal at a fixed shape (which the bulk modulus also assumes), and directions are on the conventional cell's three axes.", "known_errors": "Interstitials' barriers in compounds haven't been checked against measurements. In tests, a final mesh 1.6 times as dense moved 9 barriers by 0.01 eV on average (0.4% of their size, and 0.03 eV at most), and 21 vacancies' formation energies by 0.03 eV on average (1.4% of their size, and 0.13 eV at most). Cells of twice the size moved 14 barriers by 0.09 eV on average (3.0% of their size, and 0.39 eV at most), and 12 vacancies' formation energies by 0.07 eV on average (2.3% of their size, and 0.29 eV at most). VASP in our DFT code's place moved 7 barriers by 0.01 eV on average (0.3% of their size, and 0.02 eV at most), and 4 vacancies' formation energies by 0.01 eV on average (0.3% of their size, and 0.02 eV at most). The search can miss a lower path or form. Of 53 routes that a test searched again, twice as hard and with other potentials, 4 ended with a saddle or a resting form over 0.1 eV lower, and 2 with one that much higher, by up to 23% of the barrier. ", "host": {"name": "Ti₂AlN", "structure": "layered MAX phase", "space_group": "P6_3/mmc (194)", "r²SCAN lattice constants, Å": [2.977, 2.977, 13.621], "r²SCAN bulk modulus, GPa": 167, "supercell": "128 sites, at least 11.91 Å from their images", "formation energy, eV per atom": {"r²SCAN": -1.3, "PBEsol": -1.29, "RPBE": -1.07, "optB86b-vdW": -1.28}, "r²SCAN mean Bader charges, e": {"Ti": 1.36, "Al": -0.84, "N": -1.88}}, "values": {"migration barrier, eV": {"r²SCAN": 0.22, "PBEsol": 0.17, "RPBE": 0.13, "optB86b-vdW": 0.14}, "solution energy, eV": {"r²SCAN": 1.74, "PBEsol": 1.71, "RPBE": 1.86, "optB86b-vdW": 1.71}, "highest saddle over the guest's own element, eV": {"r²SCAN": 1.96, "PBEsol": 1.88, "RPBE": 1.99, "optB86b-vdW": 1.85}, "directions": "That barrier is for travel within the (0 0 1) plane or any equivalent.", "migration barrier in all three dimensions (an upper bound), eV": {"r²SCAN": 7.32, "PBEsol": 7.01, "RPBE": 6.5, "optB86b-vdW": 6.89}, "agreement": "r²SCAN, PBEsol, RPBE and optB86b-vdW put the migration barrier from 0.13 to 0.22 eV, a spread of 41% of r²SCAN's value."}, "rates": {"about": "Each is log₁₀ of a rate in s⁻¹, as ν exp(−E/kT) with that functional's energy. ν is 1.2 THz, the frequency in a sine-shaped well of the limiting hop's r²SCAN height, length and mass. That leaves out the entropy and the number of equivalent hops, which can add two or more decades, and an error of 0.1 eV is 0.75 decades at 400 °C. Where the barrier is under a few kT, this law doesn't hold.", "one interstitial's passages over the highest saddle": {"100 °C": {"r²SCAN": 9.1, "PBEsol": 9.8, "RPBE": 10.3, "optB86b-vdW": 10.2}, "400 °C": {"r²SCAN": 10.4, "PBEsol": 10.8, "RPBE": 11.1, "optB86b-vdW": 11.0}, "800 °C": {"r²SCAN": 11.0, "PBEsol": 11.3, "RPBE": 11.4, "optB86b-vdW": 11.4}}}, "the lowest form, in r²SCAN": {"form": "The guest lies off the sites, 1.71 Å from the nearest.", "guest's nearest atoms' distances, Å": {"Al": [2.32, 2.32, 2.33], "Ti": [2.75, 2.75, 2.75, 2.75, 2.75, 2.75]}, "guest's Bader charge, e": -2.59, "guest's Bader volume, Å³": 25.2, "guest's moment, μB": 0.0, "relaxation volume, Å³": 10.7, "atoms around the guest (x y z from it, Å)": "Al -0.30 -2.30 0.00; Al 2.14 0.92 0.00; Al -1.83 1.44 0.00; Ti -1.48 -0.84 2.16; Ti -1.48 -0.84 -2.16; Ti 1.48 -0.86 2.15; Ti 1.48 -0.86 -2.16; Ti 0.02 1.71 2.16; Ti 0.02 1.71 -2.16; N 0.01 0.01 3.38; N 0.01 0.01 -3.38"}, "the highest saddle, in r²SCAN": {"on a hop in which": "the guest moves 3.0 Å and an atom of Al moves 1.27 Å", "guest's nearest atoms' distances, Å": {"Al": [2.32, 2.61, 2.63], "Ti": [2.55, 2.55, 2.98, 2.98]}, "guest's moment, μB": 0.0, "relaxation volume, Å³": 10.7, "atoms around the guest (x y z from it, Å)": "Al 1.99 1.19 0.00; Ti -1.02 -0.55 -2.27; Ti -1.02 -0.55 2.27; Al -1.04 -2.40 0.00; Al -2.61 0.36 0.00; Ti 1.99 -0.52 -2.15; Ti 1.99 -0.52 2.15; Ti 0.51 2.05 -2.16; Ti 0.51 2.05 2.16; Al 2.01 -2.37 0.00; Al -1.08 2.98 0.00"}, "path": {"about": "Energies here are r²SCAN's with the quicker settings, over form A, which is the lowest with the final ones. These hops can be repeated without end, and each round advances the guest by 2.58 Å along [1 -1 0] on average.", "forms": {"A": {"energy, eV": 0.0, "form": "The guest lies off the sites, 1.71 Å from the nearest."}}, "hops": [{"from": "A", "to": "A", "in which": "the guest moves 3.0 Å and an atom of Al moves 1.27 Å", "top, eV": 0.22}]}, "run_times": ["r²SCAN relaxation of the perfect supercell, in our DFT code (128 atoms): 70 s on 16 vCPUs (AMD EPYC).", "r²SCAN single points at the full cutoff, on the fine mesh with a search for lower electronic states, and on the coarse mesh, in our DFT code (128 atoms): 373 s on 32 vCPUs (AMD EPYC).", "single points in PBEsol, RPBE, optB86b-vdW, in our DFT code (128 atoms): 147 s on 8 vCPUs (AMD EPYC).", "relaxations of a reference crystal or molecule in each functional, in our DFT code, 10 runs (1 to 8 atoms): 6 to 39 s each on 8 vCPUs (AMD EPYC, Intel Xeon).", "a search for forms and paths with the learned potential PET-OMat-S 1.0, which only proposes structures (129 atoms): 1,637 s on 8 vCPUs (AMD EPYC).", "a stretch of the search for the lowest path, which is many r²SCAN relaxations and elastic bands, in our DFT code (129 atoms): 375 s on one H100.", "r²SCAN single points at the full cutoff, on the fine mesh with a search for lower electronic states, and on the coarse mesh, in our DFT code, 5 runs (129 atoms): 35 to 46 s each on one H100.", "single points in PBEsol, RPBE, optB86b-vdW, in our DFT code (129 atoms): 45 s on one H100."]}